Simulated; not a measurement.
{"formula": "MgCuIn2", "space_group": "Cmcm", "property": "orbital make-up of the electronic states", "method": {"name": "r²SCAN, with Löwdin's projections of the states", "program": "our DFT code", "known_error": "In our tests on 61 crystals, our DFT code and VASP agreed within 0.05 eV on a centre and 1 point on a share nine times in ten, but another choice of orbitals often changes a share by 10 to 60% of itself, and typically moves a centre by 0.1 eV, or by 0.3 for an early metal's d and 0.7 for a metal's p."}, "notes": ["Our DFT code projects the states on free atoms' orbitals, made orthogonal by Löwdin's method, and our own script averages over energy, so counts and shares are approximate.", "A shell's centre is the mean energy of the middle 80% of its filled states, over all its element's atoms, and its marks are the means around their 10% and 90% points. Its count includes its share of the bonds, so a formally empty shell has one too.", "Energies are from the Fermi level, and states are counted down to −12 eV, or −17 for In 5s and In 5p. A shell may have gaps between its marks, so its centre is a mean and needn't be a level. Weight in a distant band can pull a mark far out, and the centre too.", "Densities of states are of both spins, and are converged to about 5%, except beside narrow peaks and in dips. Those at the Fermi level are averaged over about 0.1 eV, so beside a steep edge they take in its tail.", "The rest of the states lies in shells that aren't named, such as most elements' outer s, or in no orbital, as between the atoms. Most metals' empty p shells aren't projected on, so their neighbours' counts and shares take in part of that weight.", "These states are calculated without spin–orbit coupling, which would split In 5p."], "structure": {"cell": {"a": 4.244, "b": 9.928, "c": 7.631}, "sites": [["Mg", "4c", 0, 0.0648, 0.25], ["Cu", "4c", 0, 0.7825, 0.25], ["In", "8f", 0, 0.3582, 0.0507]], "relaxed_in": "r²SCAN", "starting_structure": "a guess, made by putting other elements into another crystal's structure, and relaxing or resizing it with learned potentials"}, "values": {"filled_shells": {"Cu 3d": {"electrons_per_atom": 9.7, "centre_eV": -3.59, "lower_mark_eV": -4.2, "upper_mark_eV": -2.9}, "In 5s": {"electrons_per_atom": 1.2, "centre_eV": -5.95, "lower_mark_eV": -9.1, "upper_mark_eV": -1.6}, "In 5p": {"electrons_per_atom": 2.6, "centre_eV": -3.43, "lower_mark_eV": -7.4, "upper_mark_eV": -0.8}}, "states_at_the_fermi_level_per_eV_per_atom": 0.24, "mean_states_per_eV_per_atom_in_ranges_from_the_fermi_level": {"−1.5 to 0 eV": 0.34, "−0.3 to 0 eV": 0.28, "0 to 0.3 eV": 0.24, "0 to 1.5 eV": 0.31}, "shares_at_the_fermi_level_percent": {"In 5p": 56, "In 5s": 14, "Cu 3d": 4, "the rest": 26}, "states_at_the_fermi_level_per_eV_per_atom_of_its_element": {"Cu 3d": 0.043, "In 5s": 0.066, "In 5p": 0.27}}, "ground_state": {"method": "r²SCAN", "program": "our DFT code", "energy_above_hull_meV_per_atom": 20, "magnetic_order": "none"}, "notes_on_the_results": {"notes": ["Within 1.5 eV of the Fermi level the density of states, per eV and atom and averaged over about 0.1 eV, is highest (0.47) at −1.35 eV. Within 1.5 eV of the Fermi level it is lowest (0.23) at +0.25 eV."]}, "run_times": {"this_property": ["Our DFT code, r²SCAN single point with density of states (8 atoms, 405 k-points, 2,601-point k-mesh for the density of states): 29 s on 16 vCPUs (Intel Xeon)."]}}